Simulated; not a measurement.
{"formula": "Fr2LiGdI6", "space_group": "Fm-3m", "property": "band gap", "method": {"name": "HSE06, without phonons or spin–orbit coupling, but for the values that name the coupling", "program": "dft", "known_error": "In our tests on 150 semiconductors to which it gave 1 to 4 eV, HSE06 missed the measured gap by 0.3 eV on average, and was up to about 1 eV too narrow in ionic ones."}, "notes": ["That is with the moments along c, and is only an estimate, since a magnet's band edges may be other states in the two methods.", "The remaining notes are on the crystal's structure and ground state.", "Nearly all the compounds of Fr from which the hull is built are copies of like elements' compounds, so a missing competing phase is likelier than usual.", "r²SCAN+rVV10 can choose the wrong magnetic order, or give one to a crystal that really has none."], "caution": "The crystal's structure or ground state is in some doubt; see the notes after the results.", "values": {"band_gap_eV": 3.8, "gap_type": "direct", "valence_top_at": "Γ", "conduction_bottom_at": "Γ", "least_direct_gap_eV": 3.8, "band_gap_with_spin_orbit_eV": 3.44}, "structure": {"cell": {"a": 11.939}, "sites": [["Fr", "8c", 0.25, 0.25, 0.25], ["Li", "4a", 0, 0, 0], ["Gd", "4b", 0.5, 0.5, 0.5], ["I", "24e", 0.2467, 0, 0]], "relaxed_in": "r²SCAN+rVV10", "starting_structure": "a guess, made by putting other elements into another crystal's structure, with its cell estimated from like compounds, by learned potentials and a fit to DFT's volumes"}, "ground_state": {"method": "r²SCAN+rVV10", "program": "dft", "energy_above_hull_meV_per_atom": 0, "band_gap_eV": 2.53, "band_gap_with_spin_orbit_eV": 2.17, "magnetic_order": "ferromagnetic", "kind_of_order_is_decided_in_this_method": false}, "notes_on_the_results": {"notes": ["Both edges belong to the majority spin.", "The gap with spin–orbit coupling is HSE06's, less the 0.36 eV that the coupling takes from the gap in r²SCAN+rVV10 on this structure.", "The remaining notes are on the crystal's structure and ground state.", "The magnetic order is undecided, since the lowest states are too close to rank with confidence. The spins lie 8.4 Å or more apart and hardly couple, so they would be paramagnetic at all but the lowest temperatures."]}, "run_times": {"this_property": ["HSE06 single point with band energies (10 atoms, 16 k-points, bands at 2 k-points, spin-polarised): 33 s on 32 vCPUs (Intel Xeon)."]}}